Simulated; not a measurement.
{"material": "Pa-3 CuS₂(100) on P4/mbm RbAlF₄(001)", "family": "metals on semiconductors and insulators", "design": {"substrate": "RbAlF4", "film": "CuS2", "fit": 1}, "method": "One abrupt interface between two stoichiometric slabs in vacuum, at 0 K, with the film strained to the substrate. Indices are on the axes of each space group's standard setting. Each crystal was relaxed beforehand in r²SCAN+rVV10 in VASP. The learned potential PET-MAD ranked its faces and endings, and with D3 chose the arrangement, and but for magnetic metals and some other magnets set the film's thinning and inner displacements and each slab's far face, which DFT holds as they are. r²SCAN+rVV10 in our DFT code (PAW, 480 eV, dipole correction) relaxed up to 6 Å on each side of the interface, and the same atoms of each slab alone, for up to three pairs of endings. The values are those of the pair with the highest work of separation less the cost of its two cuts, which is the potential's less what the bare slabs gain in DFT. Band edges are those of the unstrained bulk crystals in HSE06, plus any spin–orbit shift from r²SCAN in VASP, lined up by the atoms' potentials in each slab's middle, and followed to the interface along any field there.", "check_against_measurements": {"summary": "The barriers were compared with published measurements on 249 pairs, whatever face was measured and with a pair's two barriers related by its measured gap, and were 0.45 eV off for electrons and 0.53 for holes (root mean square), with the largest misses on wide gaps. Their differences between two substrates under one metal beat predicting none, though for electrons only narrowly without the gaps of over 5 eV, but those between two metals on one substrate didn't: they were 0.44 eV off against 0.38, though 70% of those measured at 0.2 eV or more had the right sign. The works were compared with those of 62 pairs, mostly from liquid drops on ceramics or glass and then raised by 28% (the median by which the solid metals' calculated surface energies exceed their liquids' measured surface tensions), and were 0.76 J/m² too high on average, most of all on nitrides, SiC and diamond, and their differences were worse than predicting none (1.04 against 0.54 J/m²). The dipole is unchecked. Where two metals' barriers were calculated to differ by 0.65 eV or more, the measured difference was typically a third of that, so a ranking of metals is the calculation's, and may not hold in real contacts. The 25 electron barriers that were calculated at 0.6 eV or less, with 1.5 eV or more for holes, were 0.5 eV too low on average. About a fifth of the library was added after this comparison: most of its magnets, ordered alloys and semimetals, every crystal of over 24 atoms, and those with Pr, Nd or a noble gas. Eleven electron barriers with those metals, seven of them Cr's, were then 0.77 eV off, or 0.43 without Cr on BN, which was 2.2 eV too low. Three more were stopped unfinished.", "properties": {"electron barrier": {"bar": "missed, with an error in a change of substrate of 0.63 eV, against a bar of 0.40 and 1.31 for predicting no change", "least_change_taken_as_resolved": "0.65 eV"}, "hole barrier": {"bar": "missed, with an error in a change of substrate of 0.80 eV, against a bar of 0.40 and 1.71 for predicting no change", "least_change_taken_as_resolved": "0.8 eV"}}, "failed": {"a barrier's change between two metals on one substrate": "an error of 0.44 eV, against a bar of 0.40 and 0.38 for predicting no change", "work of separation": "an error in a change of 1.04 J/m², against a bar of 0.45 and 0.54 for predicting no change"}}, "known_limit": "Against measurements of liquid metals on crystals with a gap, this method's works of separation did worse than predicting no change. They are those of ideal, clean faces, and can be many times the measured ones, above all on diamond, SiC and nitrides.", "warnings": ["Nothing tests how far the two crystals would react in time, or whether this interface could be grown. Other faces, endings or oxygen contents can give very different values."], "caution": "Some of these results are doubtful; see the notes after them.", "substrate": {"formula": "RbAlF4", "space_group": "P4/mbm", "lattice_lengths_A": [5.074, 5.074, 6.233], "face": "(001)", "cells_in_the_ending": 1, "outer_planes_before_relaxing": "Rb, F₂ at 1.4 Å (the cut goes through a plane of Rb₂, and leaves it partly filled, with Rb)", "on_the_relaxed_bare_face": "each element's outermost atom lies at a depth of 0.0 Å for Rb, 0.8 Å for F and 2.6 Å for Al", "hse06_gap_eV": 9.66, "r2scan_rvv10_gap_without_spin_orbit_coupling_eV": 8.23, "spin_orbit_coupling_included": true, "bare_ionisation_energy_eV": 7.4, "bare_electron_affinity_eV": -2.26}, "film": {"formula": "CuS2", "space_group": "Pa-3", "lattice_lengths_A": [5.761, 5.761, 5.761], "face": "(100)", "cells_in_the_ending": 1, "outer_planes_before_relaxing": "S₂, Cu₂ at 0.6 Å, S₂ at 1.2 Å, S₂ at 2.9 Å", "on_the_relaxed_bare_face": "each element's outermost atom lies at a depth of 0.0 Å for S and 0.8 Å for Cu", "note": "The lattice lengths are the unstrained crystal's, and the bare levels the strained film's.", "bare_work_function_eV": 5.26}, "fit": "4 cells of CuS₂(100) on 5 of RbAlF₄(001), with [001] along [120], in 128.8 Å² and 276 atoms; the film is strained by −1.5% and −1.5% in the plane and +2.4% along its normal", "values": {"electron_barrier_eV": 7.41, "hole_barrier_eV": 2.25, "work_of_separation_J_per_m2": 0.14, "shortest_distance_across_A": 3.46, "interface_dipole_eV": 0.11}, "standard_errors": {}, "definitions": {"electron_barrier_eV": "The substrate's conduction edge less the Fermi level.", "hole_barrier_eV": "The Fermi level less the substrate's valence edge.", "work_of_separation_J_per_m2": "The energy to part the interface into two relaxed slabs, with the film still strained.", "shortest_distance_across_A": "The shortest distance between an atom of the substrate and one of the film.", "interface_dipole_eV": "How far joining raises the film's levels against the substrate's, from where a common vacuum level puts them."}, "search": ["the learned potential PET-MAD, with D3's dispersion, relaxed 32 placings, and has a work of separation of 0.26 J/m² for this one", "RbAlF₄ ends, before relaxing and in one cell of its face, in Rb, F₂ at 1.4 Å (the cut goes through a plane of Rb₂, and leaves it partly filled, with Rb)", "CuS₂ ends, before relaxing and in one cell of its face, in S₂, Cu₂ at 0.6 Å, S₂ at 1.2 Å, S₂ at 2.9 Å"], "other_endings": [], "bonding": "shortest distance across 3.46 Å (S–Rb, the film's atom first); contacts within 1.17 times their covalent radii and 0.7 Å of both atoms' shortest: S–Rb 6.2 per nm² at 3.46–3.78 Å, Cu–Rb 1.6 per nm² at 3.92–4.06 Å", "structure": {"cell_A": [[5.074, 10.149, 0.0], [-10.149, 5.074, 0.0], [0.0, 0.0, 44.8]], "symbols": "Rb F F Al Al F F F F F F Rb Rb F F Al Al F F F F F F Rb Rb F F Al Al F F F F F F Rb Rb F F Al Al F F F F F F Rb Rb F F Al Al F F F F F F Rb Rb F F Al Al F F F F F F Rb Rb F F Al Al F F F F F F Rb Rb F F Al Al F F F F F F Rb Rb F F Al Al F F F F F F Rb Rb F F Al Al F F F F F F Rb Rb F F Al Al F F F F F F Rb Rb F F Al Al F F F F F F Rb Rb F F Al Al F F F F F F Rb Rb F F Al Al F F F F F F Rb Rb F F Al Al F F F F F F Rb S S Cu Cu S S S S Cu Cu S S S S Cu Cu S S S S Cu Cu S S S S Cu Cu S S S S Cu Cu S S S S Cu Cu S S S S Cu Cu S S S S Cu Cu S S S S Cu Cu S S S S Cu Cu S S S S Cu Cu S S S S Cu Cu S S S S Cu Cu S S S S Cu Cu S S S S Cu Cu S S", "substrate_atoms": 180, "positions_from_the_learned_potential_A": [[-5.08, 7.61, 7.0], [-5.08, 5.07, 7.79], [-2.54, 7.61, 7.79], [-5.08, 5.07, 9.56], [-2.54, 7.61, 9.56], [-1.02, 6.59, 9.56], [-4.07, 8.63, 9.56], [-1.51, 9.12, 9.57], [-3.58, 6.1, 9.56], [-5.08, 5.08, 11.33], [-2.54, 7.61, 11.33], [-5.07, 7.61, 12.71], [-2.54, 5.07, 12.71], [-5.07, 5.07, 14.07], [-2.54, 7.61, 14.07], [-5.07, 5.07, 15.83], [-2.54, 7.61, 15.83], [-1.02, 6.59, 15.83], [-4.05, 8.63, 15.83], [-1.52, 9.13, 15.83], [-3.56, 6.1, 15.83], [-5.07, 5.07, 17.59], [-2.54, 7.61, 17.59], [-5.07, 7.61, 18.95], [-2.54, 5.07, 18.95], [-5.09, 5.07, 20.27], [-2.54, 7.62, 20.27], [-5.07, 5.07, 22.05], [-2.53, 7.6, 22.05], [-1.03, 6.58, 21.98], [-4.04, 8.64, 22.02], [-1.52, 9.13, 22.03], [-3.55, 6.08, 22.0], [-5.05, 5.07, 23.8], [-2.53, 7.58, 23.8], [-2.54, 5.08, 24.79], [-5.08, 12.68, 7.0], [-5.08, 10.14, 7.79], [-2.54, 12.69, 7.79], [-5.08, 10.15, 9.56], [-2.54, 12.69, 9.56], [-1.02, 11.67, 9.56], [-4.07, 13.7, 9.56], [-6.59, 4.04, 9.57], [-3.58, 11.18, 9.56], [-5.08, 10.15, 11.33], [-2.54, 12.68, 11.33], [-5.07, 12.69, 12.71], [-2.54, 10.15, 12.71], [-5.07, 10.15, 14.07], [-2.54, 12.69, 14.07], [-5.07, 10.15, 15.83], [-2.54, 12.69, 15.83], [-1.02, 11.66, 15.83], [-4.05, 13.71, 15.83], [-6.59, 4.05, 15.83], [-3.56, 11.17, 15.83], [-5.07, 10.15, 17.59], [-2.54, 12.69, 17.59], [-5.07, 12.69, 18.95], [-2.54, 10.15, 18.95], [-5.08, 10.14, 20.28], [-2.52, 12.68, 20.28], [-5.07, 10.15, 22.06], [-2.53, 12.68, 22.06], [-1.03, 11.65, 22.03], [-4.04, 13.72, 22.0], [-6.59, 4.05, 22.03], [-3.55, 11.16, 22.02], [-5.07, 10.15, 23.81], [-2.55, 12.68, 23.81], [-2.5, 10.12, 24.68], [-0.01, 2.53, 7.0], [5.06, 10.14, 7.79], [-7.62, 7.61, 7.79], [5.07, 10.15, 9.56], [-7.62, 7.61, 9.56], [-6.1, 6.59, 9.56], [1.01, 3.55, 9.56], [-6.59, 9.12, 9.57], [-8.65, 6.1, 9.56], [-0.0, 0.0, 11.33], [-7.62, 7.61, 11.33], [0.0, 2.54, 12.71], [-7.61, 5.07, 12.71], [0.0, 0.0, 14.07], [-7.61, 7.61, 14.07], [0.0, 0.0, 15.83], [-7.61, 7.61, 15.83], [-6.1, 6.59, 15.83], [1.02, 3.56, 15.83], [-6.59, 9.13, 15.83], [-8.63, 6.1, 15.83], [0.0, 0.0, 17.59], [-7.61, 7.61, 17.59], [0.0, 2.54, 18.95], [-7.61, 5.07, 18.95], [0.0, 0.0, 20.27], [-7.61, 7.62, 20.28], [-10.15, 5.07, 22.05], [-7.61, 7.61, 22.06], [-6.11, 6.58, 22.02], [1.03, 3.57, 22.02], [-6.59, 9.13, 22.04], [-8.62, 6.09, 22.02], [-5.06, 15.21, 23.8], [-7.61, 7.62, 23.81], [-7.6, 5.08, 24.69], [-0.01, 7.61, 7.0], [-0.01, 5.07, 7.79], [2.53, 7.61, 7.79], [-0.01, 5.07, 9.56], [2.53, 7.61, 9.56], [-6.1, 11.67, 9.56], [1.01, 8.63, 9.56], [3.56, 9.12, 9.57], [1.5, 6.1, 9.56], [-0.0, 5.08, 11.33], [2.53, 7.61, 11.33], [0.0, 7.61, 12.71], [2.54, 5.07, 12.71], [0.0, 5.07, 14.07], [2.54, 7.61, 14.07], [0.0, 5.07, 15.83], [2.54, 7.61, 15.83], [-6.1, 11.66, 15.83], [1.02, 8.63, 15.83], [3.56, 9.13, 15.83], [1.52, 6.1, 15.83], [0.0, 5.07, 17.59], [2.54, 7.61, 17.59], [0.0, 7.61, 18.95], [2.54, 5.07, 18.95], [0.01, 5.06, 20.27], [2.55, 7.6, 20.27], [-0.0, 5.07, 22.05], [2.54, 7.61, 22.05], [-6.1, 11.65, 22.02], [1.04, 8.64, 21.98], [3.56, 9.13, 22.02], [1.52, 6.08, 22.02], [-0.01, 5.09, 23.81], [2.53, 7.62, 23.8], [2.52, 5.09, 24.74], [-0.01, 12.68, 7.0], [-0.01, 10.14, 7.79], [-2.54, 2.54, 7.79], [-0.01, 10.15, 9.56], [-2.54, 2.54, 9.56], [-1.02, 1.52, 9.56], [-4.07, 3.55, 9.56], [-1.51, 4.04, 9.57], [1.5, 11.18, 9.56], [-0.0, 10.15, 11.33], [-2.54, 2.53, 11.33], [-0.0, 12.69, 12.71], [2.54, 10.15, 12.71], [0.0, 10.15, 14.07], [-2.54, 2.54, 14.07], [0.0, 10.15, 15.83], [-2.54, 2.54, 15.83], [-1.02, 1.52, 15.83], [-4.05, 3.56, 15.83], [-1.52, 4.05, 15.83], [1.52, 11.17, 15.83], [0.0, 10.15, 17.59], [-2.54, 2.54, 17.59], [-0.0, 12.69, 18.95], [2.54, 10.15, 18.95], [-0.01, 10.15, 20.27], [-2.52, 2.53, 20.27], [0.01, 10.14, 22.05], [-2.54, 2.54, 22.05], [-1.03, 1.5, 22.02], [-4.05, 3.56, 21.99], [-1.52, 4.06, 22.02], [1.53, 11.16, 22.01], [0.03, 10.13, 23.8], [-2.55, 2.55, 23.8], [2.56, 10.16, 24.72], [-1.13, 13.12, 37.8], [-0.93, 9.85, 37.8], [-4.58, 14.12, 37.01], [-3.14, 10.22, 37.0], [-2.75, 12.55, 36.72], [-8.03, 5.67, 36.72], [-5.52, 4.34, 34.79], [-0.24, 11.22, 34.79], [-5.76, 11.48, 34.28], [-2.0, 12.76, 34.28], [-3.51, 11.01, 33.65], [-3.73, 14.29, 33.66], [-1.19, 13.02, 31.91], [-0.96, 9.74, 31.9], [-4.54, 14.03, 31.28], [-3.22, 10.2, 31.28], [-2.78, 12.49, 30.78], [-8.05, 5.61, 30.78], [-5.49, 4.4, 28.85], [-0.22, 11.28, 28.83], [-5.68, 11.49, 28.57], [-2.04, 12.85, 28.57], [-3.48, 11.14, 27.79], [-3.66, 14.39, 27.8], [-3.66, 8.05, 37.8], [-3.47, 4.78, 37.8], [-7.12, 9.04, 37.01], [-5.67, 5.15, 37.0], [-5.29, 7.48, 36.72], [-5.49, 10.75, 36.72], [-2.98, 9.42, 34.79], [-2.78, 6.14, 34.79], [-8.3, 6.4, 34.28], [-4.54, 7.69, 34.28], [-6.04, 5.93, 33.65], [-6.26, 9.22, 33.66], [-3.73, 7.95, 31.9], [-3.5, 4.67, 31.9], [-7.08, 8.96, 31.28], [-5.76, 5.13, 31.27], [-5.32, 7.41, 30.77], [-5.52, 10.68, 30.78], [-2.94, 9.47, 28.85], [-2.76, 6.2, 28.82], [-8.21, 6.42, 28.57], [-4.58, 7.77, 28.55], [-6.01, 6.05, 27.76], [-6.19, 9.31, 27.78], [3.95, 10.59, 37.8], [-6.0, 12.39, 37.8], [0.49, 11.58, 37.01], [1.94, 7.69, 37.0], [2.33, 10.01, 36.72], [-2.95, 3.14, 36.72], [-0.44, 1.8, 34.79], [-5.32, 13.76, 34.79], [-0.69, 8.94, 34.28], [3.07, 10.23, 34.28], [1.57, 8.47, 33.65], [1.35, 11.76, 33.66], [3.88, 10.49, 31.91], [-6.04, 12.28, 31.91], [0.53, 11.5, 31.27], [1.85, 7.66, 31.27], [2.29, 9.95, 30.78], [-2.98, 3.07, 30.77], [-0.41, 1.87, 28.84], [-5.3, 13.82, 28.86], [-0.6, 8.95, 28.55], [3.01, 10.32, 28.57], [1.6, 8.6, 27.76], [1.42, 11.86, 27.75], [1.41, 5.51, 37.8], [-8.54, 7.32, 37.8], [-2.04, 6.5, 37.01], [-0.6, 2.61, 37.0], [-0.21, 4.94, 36.72], [-0.41, 8.21, 36.72], [2.09, 6.88, 34.79], [-7.85, 8.68, 34.79], [-3.23, 3.86, 34.28], [0.53, 5.15, 34.28], [-0.97, 3.4, 33.65], [-1.19, 6.68, 33.66], [1.34, 5.41, 31.9], [-8.58, 7.2, 31.91], [-2.01, 6.42, 31.27], [-0.69, 2.59, 31.27], [-0.24, 4.88, 30.76], [-0.44, 8.14, 30.77], [2.13, 6.93, 28.82], [-7.83, 8.74, 28.85], [-3.12, 3.87, 28.56], [0.48, 5.25, 28.54], [-0.92, 3.52, 27.75], [-1.13, 6.78, 27.74]], "relaxed_positions_A": [[-5.08, 7.61, 7.0], [-5.08, 5.07, 7.79], [-2.54, 7.61, 7.79], [-5.08, 5.07, 9.56], [-2.54, 7.61, 9.56], [-1.02, 6.59, 9.56], [-4.07, 8.63, 9.56], [-1.51, 9.12, 9.57], [-3.58, 6.1, 9.56], [-5.08, 5.08, 11.33], [-2.54, 7.61, 11.33], [-5.07, 7.61, 12.71], [-2.54, 5.07, 12.71], [-5.07, 5.07, 14.07], [-2.54, 7.61, 14.07], [-5.07, 5.07, 15.83], [-2.54, 7.61, 15.83], [-1.02, 6.59, 15.83], [-4.05, 8.63, 15.83], [-1.52, 9.13, 15.83], [-3.56, 6.1, 15.83], [-5.07, 5.07, 17.59], [-2.54, 7.61, 17.59], [-5.07, 7.61, 18.95], [-2.54, 5.07, 18.95], [-5.08, 5.08, 20.31], [-2.54, 7.62, 20.31], [-5.07, 5.07, 22.07], [-2.54, 7.61, 22.07], [-1.03, 6.58, 22.04], [-4.04, 8.64, 22.07], [-1.52, 9.13, 22.07], [-3.55, 6.08, 22.06], [-5.05, 5.06, 23.83], [-2.53, 7.59, 23.84], [-2.54, 5.07, 24.67], [-5.08, 12.68, 7.0], [-5.08, 10.14, 7.79], [-2.54, 12.69, 7.79], [-5.08, 10.15, 9.56], [-2.54, 12.69, 9.56], [-1.02, 11.67, 9.56], [-4.07, 13.7, 9.56], [-6.59, 4.04, 9.57], [-3.58, 11.18, 9.56], [-5.08, 10.15, 11.33], [-2.54, 12.68, 11.33], [-5.07, 12.69, 12.71], [-2.54, 10.15, 12.71], [-5.07, 10.15, 14.07], [-2.54, 12.69, 14.07], [-5.07, 10.15, 15.83], [-2.54, 12.69, 15.83], [-1.02, 11.66, 15.83], [-4.05, 13.71, 15.83], [-6.59, 4.05, 15.83], [-3.56, 11.17, 15.83], [-5.07, 10.15, 17.59], [-2.54, 12.69, 17.59], [-5.07, 12.69, 18.95], [-2.54, 10.15, 18.95], [-5.07, 10.14, 20.32], [-2.53, 12.68, 20.31], [-5.07, 10.15, 22.09], [-2.53, 12.68, 22.08], [-1.03, 11.65, 22.08], [-4.04, 13.72, 22.05], [-6.59, 4.06, 22.07], [-3.55, 11.16, 22.07], [-5.07, 10.15, 23.85], [-2.54, 12.68, 23.84], [-2.51, 10.13, 24.62], [-0.01, 2.53, 7.0], [5.06, 10.14, 7.79], [-7.62, 7.61, 7.79], [5.07, 10.15, 9.56], [-7.62, 7.61, 9.56], [-6.1, 6.59, 9.56], [1.01, 3.55, 9.56], [-6.59, 9.12, 9.57], [-8.65, 6.1, 9.56], [-0.0, 0.0, 11.33], [-7.62, 7.61, 11.33], [0.0, 2.54, 12.71], [-7.61, 5.07, 12.71], [0.0, 0.0, 14.07], [-7.61, 7.61, 14.07], [0.0, 0.0, 15.83], [-7.61, 7.61, 15.83], [-6.1, 6.59, 15.83], [1.02, 3.56, 15.83], [-6.59, 9.13, 15.83], [-8.63, 6.1, 15.83], [0.0, 0.0, 17.59], [-7.61, 7.61, 17.59], [0.0, 2.54, 18.95], [-7.61, 5.07, 18.95], [0.0, 0.01, 20.31], [-7.61, 7.61, 20.32], [-10.15, 5.07, 22.07], [-7.61, 7.61, 22.08], [-6.11, 6.58, 22.08], [1.03, 3.57, 22.07], [-6.6, 9.14, 22.08], [-8.62, 6.09, 22.07], [-5.06, 15.21, 23.84], [-7.62, 7.62, 23.85], [-7.59, 5.08, 24.6], [-0.01, 7.61, 7.0], [-0.01, 5.07, 7.79], [2.53, 7.61, 7.79], [-0.01, 5.07, 9.56], [2.53, 7.61, 9.56], [-6.1, 11.67, 9.56], [1.01, 8.63, 9.56], [3.56, 9.12, 9.57], [1.5, 6.1, 9.56], [-0.0, 5.08, 11.33], [2.53, 7.61, 11.33], [0.0, 7.61, 12.71], [2.54, 5.07, 12.71], [0.0, 5.07, 14.07], [2.54, 7.61, 14.07], [0.0, 5.07, 15.83], [2.54, 7.61, 15.83], [-6.1, 11.66, 15.83], [1.02, 8.63, 15.83], [3.56, 9.13, 15.83], [1.52, 6.1, 15.83], [0.0, 5.07, 17.59], [2.54, 7.61, 17.59], [0.0, 7.61, 18.95], [2.54, 5.07, 18.95], [0.0, 5.07, 20.31], [2.55, 7.6, 20.31], [-0.0, 5.07, 22.08], [2.54, 7.61, 22.07], [-6.1, 11.65, 22.07], [1.03, 8.64, 22.04], [3.55, 9.13, 22.07], [1.53, 6.08, 22.07], [-0.01, 5.08, 23.84], [2.53, 7.62, 23.83], [2.52, 5.09, 24.65], [-0.01, 12.68, 7.0], [-0.01, 10.14, 7.79], [-2.54, 2.54, 7.79], [-0.01, 10.15, 9.56], [-2.54, 2.54, 9.56], [-1.02, 1.52, 9.56], [-4.07, 3.55, 9.56], [-1.51, 4.04, 9.57], [1.5, 11.18, 9.56], [-0.0, 10.15, 11.33], [-2.54, 2.53, 11.33], [0.0, 12.69, 12.71], [2.54, 10.15, 12.71], [0.0, 10.15, 14.07], [-2.54, 2.54, 14.07], [0.0, 10.15, 15.83], [-2.54, 2.54, 15.83], [-1.02, 1.52, 15.83], [-4.05, 3.56, 15.83], [-1.52, 4.05, 15.83], [1.52, 11.17, 15.83], [0.0, 10.15, 17.59], [-2.54, 2.54, 17.59], [0.0, 12.69, 18.95], [2.54, 10.15, 18.95], [-0.01, 10.16, 20.31], [-2.52, 2.53, 20.31], [0.01, 10.14, 22.07], [-2.54, 2.54, 22.07], [-1.03, 1.51, 22.07], [-4.04, 3.56, 22.04], [-1.53, 4.06, 22.07], [1.53, 11.16, 22.06], [0.02, 10.13, 23.84], [-2.55, 2.55, 23.84], [2.56, 10.16, 24.63], [-1.13, 13.12, 37.75], [-0.94, 9.85, 37.75], [-4.59, 14.11, 36.96], [-3.14, 10.22, 36.95], [-2.76, 12.54, 36.67], [-8.03, 5.67, 36.67], [-5.53, 4.33, 34.74], [-0.25, 11.21, 34.74], [-5.77, 11.47, 34.23], [-2.01, 12.76, 34.23], [-3.51, 11.0, 33.6], [-3.73, 14.29, 33.61], [-1.2, 13.02, 31.89], [-0.97, 9.73, 31.88], [-4.54, 14.03, 31.28], [-3.24, 10.21, 31.28], [-2.78, 12.49, 30.74], [-8.06, 5.62, 30.74], [-5.49, 4.41, 28.83], [-0.21, 11.29, 28.82], [-5.7, 11.5, 28.51], [-2.03, 12.85, 28.51], [-3.5, 11.14, 27.77], [-3.65, 14.38, 27.77], [-3.67, 8.04, 37.75], [-3.47, 4.77, 37.75], [-7.12, 9.04, 36.96], [-5.68, 5.14, 36.95], [-5.29, 7.47, 36.67], [-5.5, 10.74, 36.67], [-2.99, 9.41, 34.74], [-2.79, 6.14, 34.74], [-8.31, 6.39, 34.23], [-4.55, 7.68, 34.23], [-6.05, 5.93, 33.6], [-6.27, 9.21, 33.61], [-3.74, 7.94, 31.88], [-3.51, 4.66, 31.88], [-7.07, 8.95, 31.28], [-5.78, 5.13, 31.28], [-5.32, 7.42, 30.73], [-5.52, 10.69, 30.74], [-2.95, 9.49, 28.84], [-2.75, 6.21, 28.82], [-8.22, 6.43, 28.51], [-4.57, 7.76, 28.5], [-6.02, 6.05, 27.74], [-6.18, 9.3, 27.75], [3.94, 10.58, 37.75], [-6.01, 12.38, 37.75], [0.49, 11.57, 36.96], [1.93, 7.68, 36.95], [2.32, 10.01, 36.67], [-2.96, 3.13, 36.67], [-0.45, 1.8, 34.74], [-5.32, 13.75, 34.74], [-0.7, 8.93, 34.23], [3.06, 10.22, 34.23], [1.56, 8.47, 33.6], [1.34, 11.75, 33.61], [3.87, 10.48, 31.89], [-6.05, 12.27, 31.89], [0.54, 11.49, 31.28], [1.83, 7.67, 31.28], [2.29, 9.95, 30.74], [-2.98, 3.08, 30.73], [-0.42, 1.88, 28.83], [-5.29, 13.83, 28.85], [-0.61, 8.96, 28.5], [3.03, 10.31, 28.52], [1.58, 8.6, 27.74], [1.43, 11.85, 27.73], [1.4, 5.5, 37.75], [-8.55, 7.31, 37.75], [-2.05, 6.5, 36.96], [-0.61, 2.6, 36.95], [-0.22, 4.93, 36.67], [-0.42, 8.21, 36.67], [2.09, 6.87, 34.74], [-7.86, 8.67, 34.74], [-3.23, 3.86, 34.23], [0.53, 5.14, 34.23], [-0.98, 3.39, 33.6], [-1.2, 6.68, 33.61], [1.34, 5.4, 31.88], [-8.59, 7.2, 31.89], [-1.99, 6.42, 31.28], [-0.7, 2.6, 31.28], [-0.24, 4.88, 30.73], [-0.45, 8.15, 30.73], [2.12, 6.94, 28.82], [-7.82, 8.75, 28.83], [-3.14, 3.88, 28.51], [0.5, 5.23, 28.5], [-0.95, 3.52, 27.73], [-1.11, 6.77, 27.72]], "largest_force_eV_per_A": 0.066}, "notes_on_the_results": {"warnings": ["RbAlF₄'s bare levels, and so the dipole, are those of its partly filled plane, and may be far from a real surface's. So may the line-up, where the crystals hardly bond."]}, "run_times": ["structure search with the learned potential PET-MAD and D3 (276 atoms): 1,160 s on 16 vCPUs (AMD EPYC).", "r²SCAN+rVV10 potentials and edges of a bulk crystal in our DFT code (12 atoms): 7 s on 16 vCPUs (AMD EPYC).", "HSE06 band edges of a bulk crystal in our DFT code (12 atoms): 9 s on 16 vCPUs (AMD EPYC).", "r²SCAN+rVV10 relaxation of a slab in our DFT code, 3 runs (96 to 276 atoms): 59 to 753 s each on 16 vCPUs (AMD EPYC).", "r²SCAN+rVV10 single point of a slab in our DFT code (276 atoms): 398 s on 60 vCPUs (Intel Xeon).", "r²SCAN+rVV10 single point of a slab in our DFT code, 2 runs (96 to 180 atoms): 65 to 219 s each on 16 vCPUs (AMD EPYC)."]}